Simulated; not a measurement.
{"formula": "FrRaP", "space_group": "Pnma", "property": "Bader charges", "method": {"name": "r²SCAN+rVV10, with Bader's analysis of the density", "program": "our DFT code", "known_error": "In our tests on over 100 crystals, our DFT code's and VASP's mean charges of an element differed by 0.01 e in the median, and by about 0.3 e at most, in perchlorates, where our DFT code's match a calculation with all the electrons."}, "notes": ["A Bader charge is not an oxidation state: in a salt it's usually smaller, and in an alloy it also counts how the atoms share the space.", "Our own script averages the atoms' charges, and gives any maximum of the density on a bond between two like atoms of a non-metal or metalloid to those atoms.", "The values leave out spin–orbit coupling.", "The remaining notes are on the crystal's structure and ground state.", "Nearly all the compounds of Fr and Ra from which the hull is built are copies of like elements' compounds, so a missing competing phase is likelier than usual."], "caution": "The crystal's structure or ground state is in some doubt; see the notes after the results.", "values": {"mean_charges_e": {"Fr": 0.63, "Ra": 1.27, "P": -1.9}, "mean_basin_volumes_Å3": {"Fr": 43.6, "Ra": 34.5, "P": 45.3}}, "structure": {"cell": {"a": 9.344, "b": 5.55, "c": 9.523}, "sites": [["Fr", "4c", 0.0205, 0.25, 0.1646], ["Ra", "4c", 0.1535, 0.25, 0.5828], ["P", "4c", 0.3027, 0.25, 0.8957]], "relaxed_in": "r²SCAN+rVV10", "starting_structure": "a guess, made by putting other elements into another crystal's structure, with its cell estimated from like compounds, by learned potentials and a fit to DFT's volumes"}, "ground_state": {"method": "r²SCAN+rVV10", "program": "our DFT code", "energy_above_hull_meV_per_atom": 0, "magnetic_order": "none"}, "notes_on_the_results": {"notes": ["The remaining notes are on the crystal's structure and ground state.", "At its size, the gap in r²SCAN+rVV10 is typically 20 to 40% too narrow, by our tests, and can be under half the real one."]}, "run_times": {"this_property": ["Our DFT code, r²SCAN+rVV10 single point with Bader charges (12 atoms, 90 k-points): 2.1 min on 4 vCPUs (Intel Xeon)."]}}